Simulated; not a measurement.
{"formula": "Ca3Pd8Zn", "space_group": "R3m", "property": "plasma frequency and Fermi velocity", "method": {"name": "r²SCAN", "program": "The DFT code and BoltzTraP2 26.3.1", "known_error": "In our tests on 28 metals, its plasma frequencies missed the measured ones by 13% in the median and were mostly too high, most of all in the magnets Fe and FeSn, at 1.7 and 2.6 times the measured."}, "notes": ["BoltzTraP2 interpolated the bands from 663 irreducible k-points. The sums over the Fermi surface are at 300 K, without spin–orbit coupling. The plasma frequency is Drude's, unscreened. All electrons are taken to have one mean free path λ, which isn't calculated. Correlations that make electrons heavier are left out."], "structure": {"cell": {"a": 5.367, "c": 26.225}, "sites": [["Ca", "3a", 0, 0, 0], ["Ca", "3a", 0, 0, 0.1294], ["Ca", "3a", 0, 0, 0.5152], ["Pd", "3a", 0, 0, 0.3165], ["Pd", "3a", 0, 0, 0.8172], ["Pd", "9b", 0.1677, 0.8323, 0.3993], ["Pd", "9b", 0.1665, 0.8335, 0.9014], ["Zn", "3a", 0, 0, 0.6422]], "relaxed_in": "r²SCAN", "starting_structure": "a guess, made by putting other elements into a known structure and scaling its cell"}, "values": {"plasma_frequency_eV": 3.52, "rms_fermi_velocity_1e5_m_per_s": 3.73, "resistivity_times_mean_free_path_1e-16_ohm_m2": 16.2, "lowest_plasma_frequency_eV": 3.31, "highest_plasma_frequency_eV": 3.62, "resistivity_times_mean_free_path_along_best_axis_1e-16_ohm_m2": 15.7, "resistivity_times_mean_free_path_along_worst_axis_1e-16_ohm_m2": 17.2}, "ground_state": {"method": "r²SCAN", "program": "dft", "energy_above_hull_meV_per_atom": 82, "magnetic_order": "none"}, "notes_on_the_results": {"notes": ["The plasma frequency is 3.62 eV in the ab plane and 3.31 along c, with a root mean square of 3.52. On their own k-mesh, these sums have 0.62 states per eV and atom at the Fermi level.", "The resistivity times λ is 15.7 × 10⁻¹⁶ Ω m² in the ab plane and 17.2 along c, with a harmonic mean of 16.2."]}, "run_times": {"this_property": ["r²SCAN single point with band energies (12 atoms, 242 k-points, bands at 48 k-points): 30 s on 4 vCPUs (AMD EPYC).", "r²SCAN single point with band energies, 6 runs (12 atoms, 242 k-points): from 12 s (bands at 98 k-points) to 82 s (bands at 663 k-points) on 16 vCPUs (AMD EPYC), summing to 3.7 min.", "BoltzTraP2, band interpolation and Boltzmann transport, 4 runs (12 atoms, 8 bands): from 3 s (48 irreducible k-points) to 6 s (663 irreducible k-points) on 4 vCPUs (Intel Xeon), summing to 18 s.", "Together these used 63 vCPU-minutes."]}}